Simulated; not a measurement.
{"formula": "YMn6Si6", "space_group": "P6/mmm", "property": "plasma frequency and Fermi velocity", "method": {"name": "r²SCAN", "program": "The DFT code and BoltzTraP2 26.3.1", "known_error": "In our tests on 28 metals, its plasma frequencies missed the measured ones by 13% in the median and were mostly too high, most of all in the magnets Fe and FeSn, at 1.7 and 2.6 times the measured."}, "notes": ["BoltzTraP2 interpolated the bands from 148 irreducible k-points. The sums over the Fermi surface are at 300 K, without spin–orbit coupling. The plasma frequency is Drude's, unscreened. All electrons are taken to have one mean free path λ, which isn't calculated. Correlations that make electrons heavier are left out.", "These are the figures of the magnetic order that is given, and can change much with that order.", "The remaining notes are on the crystal's structure and ground state.", "r²SCAN can give a metal moments that are too large, or that the real one lacks, and can choose the wrong order."], "values": {"plasma_frequency_eV": 2.05, "rms_fermi_velocity_1e5_m_per_s": 3.25, "resistivity_times_mean_free_path_1e-16_ohm_m2": 39.3, "lowest_plasma_frequency_eV": 1.24, "highest_plasma_frequency_eV": 2.35, "resistivity_times_mean_free_path_along_best_axis_1e-16_ohm_m2": 30.2, "resistivity_times_mean_free_path_along_worst_axis_1e-16_ohm_m2": 99.7}, "structure": {"cell": {"a": 5.053, "c": 7.89}, "sites": [["Y", "1a", 0, 0, 0], ["Mn", "6i", 0.5, 0, 0.2521], ["Si", "2c", "1/3", "2/3", 0], ["Si", "2d", "1/3", "2/3", 0.5], ["Si", "2e", 0, 0, 0.3497]], "relaxed_in": "r²SCAN", "starting_structure": "a guess, made by putting other elements into another crystal's structure, and relaxing or resizing it with learned potentials"}, "ground_state": {"method": "r²SCAN", "program": "dft", "energy_above_hull_meV_per_atom": 45, "magnetic_order": "antiferromagnetic"}, "notes_on_the_results": {"notes": ["The plasma frequency is 2.35 eV in the ab plane and 1.24 along c, with a root mean square of 2.05. On their own k-mesh, these sums have 0.20 states per eV and atom at the Fermi level.", "The resistivity times λ is 30.2 × 10⁻¹⁶ Ω m² in the ab plane and 99.7 along c, with a harmonic mean of 39.3."]}, "run_times": {"this_property": ["r²SCAN single point with band energies, 5 runs (26 atoms, 400 k-points, spin-polarised): from 38 s (bands at 24 k-points) to 1.9 min (bands at 320 k-points) on 16 vCPUs (AMD EPYC), summing to 6.3 min.", "BoltzTraP2, band interpolation and Boltzmann transport, 3 runs (26 atoms): from 4 s (20 bands, 24 irreducible k-points) to 4 s (22 bands, 148 irreducible k-points) on 4 vCPUs (AMD EPYC), summing to 12 s.", "Together these used 1.7 vCPU-hours."]}}